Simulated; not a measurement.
{"formula": "La4Pd2Ga5", "space_group": "P2/m", "property": "orbital make-up of the electronic states", "method": {"name": "r²SCAN, with Löwdin's projections of the states", "program": "our DFT code", "known_error": "In our tests on 61 crystals, our DFT code and VASP agreed within 0.05 eV on a centre and 1 point on a share nine times in ten, but another choice of orbitals often changes a share by 10 to 60% of itself, and typically moves a centre by 0.1 eV, or by 0.3 for an early metal's d and 0.7 for a metal's p."}, "notes": ["Our DFT code projects the states on free atoms' orbitals, made orthogonal by Löwdin's method, and our own script averages over energy, so counts and shares are approximate.", "A shell's centre is the mean energy of the middle 80% of its filled states, over all its element's atoms, and its marks are the means around their 10% and 90% points. Its count includes its share of the bonds, so a formally empty shell has one too.", "Energies are from the Fermi level, and states are counted down to −12 eV, or −17 for La 5d, Ga 4s and Ga 4p. A shell may have gaps between its marks, so its centre is a mean and needn't be a level. Weight in a distant band can pull a mark far out, and the centre too.", "Densities of states are of both spins, and are converged to about 5%, except beside narrow peaks and in dips. Those at the Fermi level are averaged over about 0.1 eV, so beside a steep edge they take in its tail.", "The rest of the states lies in shells that aren't named, such as most elements' outer s, or in no orbital, as between the atoms. Most metals' empty p shells aren't projected on, so their neighbours' counts and shares take in part of that weight.", "The d shell of La is wide enough to take in part of the neighbours' states, so its weight in the filled states and at the Fermi level can be too high.", "The f shell of La is empty in the free atom, so its count is mixed in from other states, and its weight in the filled states and at the Fermi level depends much on the projection."], "structure": {"cell": {"a": 7.211, "b": 3.951, "c": 9.332, "beta": 93.52}, "sites": [["La", "2m", 0.2407, 0, 0.5642], ["La", "2m", 0.3224, 0, 0.1235], ["Pd", "2n", 0.4299, 0.5, 0.356], ["Ga", "1b", 0, 0.5, 0], ["Ga", "2n", 0.0549, 0.5, 0.2959], ["Ga", "2n", 0.2932, 0.5, 0.8387]], "relaxed_in": "r²SCAN", "starting_structure": "a guess, made by putting other elements into a known structure and scaling its cell"}, "values": {"filled_shells": {"La 5d": {"electrons_per_atom": 2.1, "centre_eV": -2.2, "lower_mark_eV": -5.8, "upper_mark_eV": -0.3}, "La 4f": {"electrons_per_atom": 0.2, "centre_eV": -1.52, "lower_mark_eV": -4.3, "upper_mark_eV": -0.2}, "Pd 4d": {"electrons_per_atom": 9.2, "centre_eV": -3.43, "lower_mark_eV": -4.2, "upper_mark_eV": -2.4}, "Ga 4s": {"electrons_per_atom": 1.2, "centre_eV": -5.99, "lower_mark_eV": -8.2, "upper_mark_eV": -2.5}, "Ga 4p": {"electrons_per_atom": 2.0, "centre_eV": -2.11, "lower_mark_eV": -6.1, "upper_mark_eV": -0.4}}, "states_at_the_fermi_level_per_eV_per_atom": 0.67, "mean_states_per_eV_per_atom_in_ranges_from_the_fermi_level": {"−1.5 to 0 eV": 0.63, "−0.3 to 0 eV": 0.59, "0 to 0.3 eV": 0.72, "0 to 1.5 eV": 0.71}, "shares_at_the_fermi_level_percent": {"La 5d": 44, "Ga 4p": 36, "La 4f": 6, "Pd 4d": 4, "Ga 4s": 2, "the rest": 8}, "states_at_the_fermi_level_per_eV_per_atom_of_its_element": {"La 5d": 0.81, "La 4f": 0.11, "Pd 4d": 0.13, "Ga 4s": 0.035, "Ga 4p": 0.52}}, "ground_state": {"method": "r²SCAN", "program": "our DFT code", "energy_above_hull_meV_per_atom": 177, "magnetic_order": "none"}, "notes_on_the_results": {"notes": ["Within 1.5 eV of the Fermi level the density of states, per eV and atom and averaged over about 0.1 eV, is highest (0.78) at the upper end of that range. Within 1.5 eV of the Fermi level it is lowest (0.58) at −0.20 eV."]}, "run_times": {"this_property": ["Our DFT code, r²SCAN single point with density of states (11 atoms, 180 k-points, 1,071-point k-mesh for the density of states): 49 s on 16 vCPUs (AMD EPYC)."]}}